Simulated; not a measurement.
{"formula": "Ca5Sn2Te2", "space_group": "Cmce", "property": "orbital make-up of the electronic states", "method": {"name": "r²SCAN+rVV10, with Löwdin's projections of the states", "program": "our DFT code", "known_error": "In our tests on 61 crystals, our DFT code and VASP agreed within 0.05 eV on a centre and 1 point on a share nine times in ten, but another choice of orbitals often changes a share by 10 to 60% of itself, and typically moves a centre by 0.1 eV, or by 0.3 for an early metal's d and 0.7 for a metal's p."}, "notes": ["Our DFT code projects the states on free atoms' orbitals, made orthogonal by Löwdin's method, and our own script averages over energy, so counts and shares are approximate.", "A shell's centre is the mean energy of the middle 80% of its filled states, over all its element's atoms, and its marks are the means around their 10% and 90% points. Its count includes its share of the bonds, so a formally empty shell has one too.", "Energies are from the valence-band top, and states are counted down to −17 eV. A shell may have gaps between its marks, so its centre is a mean and needn't be a level. Weight in a distant band can pull a mark far out, and the centre too.", "The shares of the highest filled and the lowest empty state are means over any states that are degenerate with them. Those within 0.3 eV can differ, since a flatter band nearby can outweigh that state.", "The rest of the states lies in shells that aren't named, such as most elements' outer s, or in no orbital, as between the atoms. Most metals' empty p shells aren't projected on, so their neighbours' counts and shares take in part of that weight.", "The empty d shell of Ca is projected on for the shares, and not for the counts.", "The d shell of Ca is wide enough to take in part of the neighbours' states, so its weight in the filled states can be too high.", "These states are calculated without spin–orbit coupling, which would split Sn 5p and Te 5p.", "The remaining notes are on the crystal's structure and ground state.", "Without spin–orbit coupling, a narrow gap in r²SCAN+rVV10 of a compound of Sb, Te, Hg or Tl can be too wide as well as too narrow."], "structure": {"cell": {"a": 16.113, "b": 8.214, "c": 8.233}, "sites": [["Ca", "4a", 0, 0, 0], ["Ca", "16g", 0.1347, 0.1693, 0.3333], ["Sn", "8f", 0, 0.1264, 0.6263], ["Te", "8d", 0.2057, 0, 0]], "relaxed_in": "r²SCAN+rVV10", "starting_structure": "a guess, made by putting other elements into another crystal's structure, and relaxing or resizing it with learned potentials"}, "values": {"filled_shells": {"Sn 5s": {"electrons_per_atom": 1.6, "centre_eV": -6.78, "lower_mark_eV": -8.0, "upper_mark_eV": -4.5}, "Sn 5p": {"electrons_per_atom": 4.1, "centre_eV": -1.24, "lower_mark_eV": -3.4, "upper_mark_eV": -0.3}, "Te 5s": {"electrons_per_atom": 1.8, "centre_eV": -11.4, "lower_mark_eV": -11.6, "upper_mark_eV": -10.9}, "Te 5p": {"electrons_per_atom": 5.3, "centre_eV": -3.04, "lower_mark_eV": -3.9, "upper_mark_eV": -1.8}}, "shares_within_0.3_eV_of_the_valence_band_top_percent": {"Sn 5p": 56, "Ca 3d": 37, "Te 5p": 2, "the rest": 4}, "shares_within_0.3_eV_of_the_conduction_band_bottom_percent": {"Ca 3d": 64, "Sn 5p": 19, "Sn 5s": 2, "Te 5p": 1, "the rest": 14}, "shares_of_the_highest_filled_state_percent": {"Ca 3d": 51, "Sn 5p": 49, "the rest": 1}, "shares_of_the_lowest_empty_state_percent": {"Ca 3d": 59, "Sn 5p": 26, "Sn 5s": 4, "Te 5s": 1, "the rest": 10}}, "ground_state": {"method": "r²SCAN+rVV10", "program": "our DFT code", "energy_above_hull_meV_per_atom": 0, "magnetic_order": "none"}, "run_times": {"this_property": ["Our DFT code, r²SCAN+rVV10 single point with density of states, 2 runs (18 atoms, 48 k-points, 448-point k-mesh for the density of states): 52 to 68 s each on 16 vCPUs (AMD EPYC).", "Of these, the runs added for the analysis of the shells (methods run: r²SCAN+rVV10) used 14 vCPU-minutes.", "Of these, the runs added for the analysis of the band edges (methods run: r²SCAN+rVV10) used 18 vCPU-minutes.", "A calculation may also rest on runs that weren't added for it."]}}